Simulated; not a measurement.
{"formula": "V6Zn", "space_group": "R-3", "property": "plasma frequency and Fermi velocity", "method": {"name": "r²SCAN", "program": "The DFT code and BoltzTraP2 26.3.1", "known_error": "In our tests on 28 metals, its plasma frequencies missed the measured ones by 13% in the median and were mostly too high, most of all in the magnets Fe and FeSn, at 1.7 and 2.6 times the measured."}, "notes": ["BoltzTraP2 interpolated the bands from 4892 irreducible k-points. The sums over the Fermi surface are at 300 K, without spin–orbit coupling. The plasma frequency is Drude's, unscreened. All electrons are taken to have one mean free path λ, which isn't calculated. Correlations that make electrons heavier are left out.", "These are the figures of the magnetic order that is given, and can change much with that order."], "caution": "The crystal's structure or ground state is in some doubt; see the notes after the results.", "values": {"plasma_frequency_eV": 2.58, "rms_fermi_velocity_1e5_m_per_s": 1.86, "resistivity_times_mean_free_path_1e-16_ohm_m2": 15.1, "lowest_plasma_frequency_eV": 2.22, "highest_plasma_frequency_eV": 3.17, "resistivity_times_mean_free_path_along_best_axis_1e-16_ohm_m2": 9.98, "resistivity_times_mean_free_path_along_worst_axis_1e-16_ohm_m2": 20.2}, "structure": {"cell": {"a": 11.458, "c": 2.492}, "sites": [["V", "18f", 0.0493, 0.2431, 0.6479], ["Zn", "3a", 0, 0, 0]], "relaxed_in": "r²SCAN", "starting_structure": "a guess, made by putting other elements into another crystal's structure, and relaxing or resizing it with learned potentials"}, "ground_state": {"method": "r²SCAN", "program": "dft", "energy_above_hull_meV_per_atom": 6, "magnetic_order": "antiferromagnetic"}, "notes_on_the_results": {"notes": ["The plasma frequency is 2.22 eV in the ab plane and 3.17 along c, with a root mean square of 2.58. On their own k-mesh, these sums have 0.99 states per eV and atom at the Fermi level.", "The resistivity times λ is 20.2 × 10⁻¹⁶ Ω m² in the ab plane and 9.98 along c, with a harmonic mean of 15.1.", "The remaining notes are on the crystal's structure and ground state.", "DFT often gives a metal weak moments that the real one lacks, so this one's may not be real."]}, "run_times": {"this_property": ["r²SCAN single point with band energies, 21 runs (14 atoms, 640 k-points, spin-polarised): from 27 s (bands at 86 k-points) to 71 s (bands at 544 k-points) on 16 vCPUs (AMD EPYC), summing to 18 min.", "BoltzTraP2, band interpolation and Boltzmann transport, 4 runs (14 atoms, 24 bands): from 6 s (86 irreducible k-points) to 21 s (1,850 irreducible k-points) on 4 vCPUs (AMD EPYC), summing to 44 s.", "BoltzTraP2, band interpolation and Boltzmann transport (14 atoms, 24 bands, 4,892 irreducible k-points): 93 s on 32 vCPUs (AMD EPYC).", "Together these used 5.8 vCPU-hours."]}}